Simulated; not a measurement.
{"formula": "Cs2KLuAs2", "space_group": "Ibam", "property": "orbital make-up of the electronic states", "method": {"name": "r²SCAN+rVV10, with Löwdin's projections of the states", "program": "our DFT code", "known_error": "In our tests on 61 crystals, our DFT code and VASP agreed within 0.05 eV on a centre and 1 point on a share nine times in ten, but another choice of orbitals often changes a share by 10 to 60% of itself, and typically moves a centre by 0.1 eV, or by 0.3 for an early metal's d and 0.7 for a metal's p."}, "notes": ["Our DFT code projects the states on free atoms' orbitals, made orthogonal by Löwdin's method, and our own script averages over energy, so counts and shares are approximate.", "A shell's centre is the mean energy of the middle 80% of its filled states, over all its element's atoms, and its marks are the means around their 10% and 90% points. Its count includes its share of the bonds, so a formally empty shell has one too.", "Energies are from the valence-band top, and states are counted down to −12 eV, or −17 for Cs 5p, K 3p, Lu 5d, As 4s and As 4p. A shell may have gaps between its marks, so its centre is a mean and needn't be a level. Weight in a distant band can pull a mark far out, and the centre too.", "The shares of the highest filled and the lowest empty state are means over any states that are degenerate with them. Those within 0.3 eV can differ, since a flatter band nearby can outweigh that state.", "The empty d shell of Cs isn't projected on, so the other atoms' shares take in part of that weight.", "The d shell of Lu is wide enough to take in part of the neighbours' states, so its weight in the filled states can be too high.", "r²SCAN puts Lu's filled 4f levels too high, so their centre is too shallow.", "These states are calculated without spin–orbit coupling, which would split Cs 5p and Lu 4f.", "The remaining notes are on the crystal's structure and ground state.", "The gap in r²SCAN+rVV10 is typically 20 to 30% too narrow, by our tests."], "caution": "Some of these results are doubtful; see the notes after them.", "structure": {"cell": {"a": 7.663, "b": 16.223, "c": 7.161}, "sites": [["Cs", "8j", 0.2271, 0.1834, 0], ["K", "4a", 0, 0, 0.25], ["Lu", "4b", 0.5, 0, 0.25], ["As", "8j", 0.1959, 0.4073, 0]], "relaxed_in": "r²SCAN+rVV10", "starting_structure": "a guess, made by putting other elements into another crystal's structure, and relaxing or resizing it with learned potentials"}, "values": {"filled_shells": {"Cs 5p": {"electrons_per_atom": 5.9, "centre_eV": -9.65, "lower_mark_eV": -10.1, "upper_mark_eV": -9.2}, "K 3p": {"electrons_per_atom": 6.0, "centre_eV": -14.5, "lower_mark_eV": -14.7, "upper_mark_eV": -14.4}, "Lu 5d": {"electrons_per_atom": 2.0, "centre_eV": null, "lower_mark_eV": null, "upper_mark_eV": -0.6}, "Lu 4f": {"electrons_per_atom": 14.0, "centre_eV": -4.32, "lower_mark_eV": -4.4, "upper_mark_eV": -4.3}, "As 4s": {"electrons_per_atom": 1.7, "centre_eV": -9.09, "lower_mark_eV": -10.0, "upper_mark_eV": -8.6}, "As 4p": {"electrons_per_atom": 4.5, "centre_eV": -0.98, "lower_mark_eV": -2.1, "upper_mark_eV": -0.5}}, "shares_within_0.3_eV_of_the_valence_band_top_percent": {"As 4p": 89, "Lu 5d": 3, "the rest": 7}, "shares_within_0.3_eV_of_the_conduction_band_bottom_percent": {"Lu 5d": 18, "As 4s": 9, "As 4p": 2, "the rest": 70}, "shares_of_the_highest_filled_state_percent": {"As 4p": 94, "the rest": 6}, "shares_of_the_lowest_empty_state_percent": {"As 4s": 25, "the rest": 75}}, "ground_state": {"method": "r²SCAN+rVV10", "program": "our DFT code", "energy_above_hull_meV_per_atom": 0, "magnetic_order": "none"}, "notes_on_the_results": {"notes": ["Part of Lu 5d lies far down, among the s bands, which pull its lower mark down to −9.1 eV, and can pull its centre too, which comes out at −1.99 eV, so neither is given as a value.", "The highest energy at which Cs 5p holds most of the states is −9.20 eV, with no empty range between that and the next filled states. The highest energy at which K 3p holds most of the states is −14.30 eV, and the next band begins 4.05 eV above that.", "The rest of the states lies in shells that aren't named, such as most elements' outer s, or in no orbital, as between the atoms. At the conduction-band bottom it is so large that the named shells are a poor description. Most metals' empty p shells aren't projected on, so their neighbours' counts and shares take in part of that weight."]}, "run_times": {"this_property": ["Our DFT code, r²SCAN+rVV10 single point with density of states (12 atoms, 4×4×4 k-mesh, 9×9×9 k-mesh for the density of states): 45 s on 16 vCPUs (AMD EPYC)."]}}